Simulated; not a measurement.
{"formula": "Y3Zn3Ge2", "space_group": "Cmcm", "property": "plasma frequency and Fermi velocity", "method": {"name": "r²SCAN", "program": "The DFT code and BoltzTraP2 26.3.1", "known_error": "In our tests on 28 metals, its plasma frequencies missed the measured ones by 13% in the median and were mostly too high, most of all in the magnets Fe and FeSn, at 1.7 and 2.6 times the measured."}, "notes": ["BoltzTraP2 interpolated the bands from 321 irreducible k-points. The sums over the Fermi surface are at 300 K, without spin–orbit coupling. The plasma frequency is Drude's, unscreened. All electrons are taken to have one mean free path λ, which isn't calculated. Correlations that make electrons heavier are left out."], "structure": {"cell": {"a": 4.073, "b": 10.934, "c": 15.342}, "sites": [["Y", "4c", 0, 0.079, 0.25], ["Y", "8f", 0, 0.3599, 0.0924], ["Zn", "4c", 0, 0.8073, 0.25], ["Zn", "8f", 0, 0.0708, 0.0566], ["Ge", "8f", 0, 0.3413, 0.6174]], "relaxed_in": "r²SCAN", "starting_structure": "a guess, made by putting other elements into a known structure and scaling its cell"}, "values": {"plasma_frequency_eV": 2.78, "rms_fermi_velocity_1e5_m_per_s": 3.88, "resistivity_times_mean_free_path_1e-16_ohm_m2": 25.7, "lowest_plasma_frequency_eV": 2.15, "highest_plasma_frequency_eV": 3.62, "resistivity_times_mean_free_path_along_best_axis_1e-16_ohm_m2": 15.7, "resistivity_times_mean_free_path_along_worst_axis_1e-16_ohm_m2": 39.7}, "ground_state": {"method": "r²SCAN", "program": "dft", "energy_above_hull_meV_per_atom": 64, "magnetic_order": "none"}, "notes_on_the_results": {"notes": ["The plasma frequency is 3.62 eV along a, 2.35 along b and 2.15 along c, with a root mean square of 2.78. On their own k-mesh, these sums have 0.42 states per eV and atom at the Fermi level.", "The resistivity times λ is 15.7 × 10⁻¹⁶ Ω m² along a, 36.2 along b and 39.7 along c, with a harmonic mean of 25.7."]}, "run_times": {"this_property": ["r²SCAN single point with band energies, 5 runs (16 atoms, 180 k-points): from 9 s (bands at 60 k-points) to 49 s (bands at 320 k-points) on 16 vCPUs, summing to 2.5 min.", "BoltzTraP2, band interpolation and Boltzmann transport, 3 runs (16 atoms, 9 bands): from 2 s (60 irreducible k-points) to 3 s (321 irreducible k-points) on 4 vCPUs (Intel Xeon), summing to 7 s.", "Together these used 41 vCPU-minutes."]}}